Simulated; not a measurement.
{"property": "nucleation of a metal on a surface: a small cluster, flat against heaped", "metal": "Ta", "atoms": 6, "substrate": "bare GaN(10-10)", "series": ["Ta clusters on bare GaN(10-10), by the number of atoms", "Clusters of 6 atoms on bare GaN(10-10), by the metal", "Clusters of 6 Ta atoms, by the substrate"], "slab": "The slab was cut from the bulk crystal, with 4 bilayers and a bare, relaxed back. The lowest 2 are held. Its cell has 96 atoms.", "method": "Plane-wave PAW DFT, with a dipole correction, a 2×2 k-mesh and 0.03 eV of Gaussian smearing, from which the energies are extrapolated to none. r²SCAN+rVV10 (cutoff 510 eV) chose the structures. PBEsol (510 eV) and rev-vdW-DF2 (510 eV) relaxed those again wherever they give a value, with no wider search. All are on r²SCAN+rVV10's lattice. HSE06+D3(BJ) (510 eV) gives single points on r²SCAN+rVV10's structures. In the DFT code each final energy had a search for lower electronic states with collinear spins, which doesn't try every magnetic order. There is no spin–orbit, zero-point or thermal term, and no vibrations were calculated. The free atom is in each method's lowest state, which needn't be the real atom's.", "search": "The learned potentials PET-MAD-S v1.6.0 and PET-OMat-S v1.0.0 (with D3) and a third one relaxed 490 random, grown and altered starts, and any that split or came within 4.3 Å of its periodic image was dropped. r²SCAN+rVV10 at 450 eV on a 1×1 k-mesh shifted off Γ began to relax 25 of their low structures, and went on with 6, of which 4 had the full settings. A potential also chose some of the relaxations' steps, but every structure here ends on DFT's own forces (at most 0.06 eV/Å, or 0.08 in the other relaxed methods).", "definitions": "A cluster is heaped if an atom sits on top of others, or stands over 1.2 Å above one and clearly further from the slab, so an upright one counts. Any other is called flat, and can be tilted, puckered or even three-dimensional. Either may be a saddle. One under which a bond of the slab has parted counts apart, as reacted. Reactions, alloying and defects weren't searched for. But for their difference, the energies are of the lower of flat and heaped, and a positive binding is a gain.", "known_errors": "This method missed our own marks against measurements. In r²SCAN+rVV10, dimers' binding on metals had a median error of 47% (0.09 eV; always guessing the measured median gives 34%), too strong in 6 of 14, with the right sign in 10 of 11 changes over 0.1 eV. Lone atoms' binding, nearly all on metals, had a median error of 26% (0.53 eV; always guessing the measured median gives 15%), too strong in 21 of 26, with the right sign in 48 of 62 changes over 0.1 eV. Whether the flat cluster of six is the lower gave the observed wetting in 50 of 59 pairs, and wrongly said 'wets' in 9 and 'does not wet' in 0, while guessing that metals alone are wetted gets 50. No nitride, silica or passivated face was among these. A search of twice the effort from another seed, on 25 random pairs of this sort, ended over 0.1 eV lower for 8 of 129 structures and as much higher for 1 (by at most 1.2 eV, or 11% of that one's binding against free atoms). It found 6 forms that the first hadn't, and missed 3. With a denser mesh (and a metal one layer thicker) or a wider sheet, the binding per atom of 12 clusters of four against free atoms moved by at most 0.09 eV (2%). Heaped less flat moved by at most 0.11 eV (10% of its mean size), but for one case whose new search missed the lowest heap, by 2.0 eV.", "doubts": ["Some of these results are doubtful; see the notes after them."], "note": "Its flat form's atoms differ in height by 1.2 Å, so that form isn't a level layer.", "energies_eV": {"heaped less flat, for the whole cluster (positive if flat is lower)": {"r²SCAN+rVV10": 0.7, "PBEsol": 0.54, "rev-vdW-DF2": 0.53, "HSE06+D3(BJ)": 0.8}, "binding per atom, against lone adatoms": {"r²SCAN+rVV10": 0.41, "PBEsol": 0.56, "rev-vdW-DF2": 0.32, "HSE06+D3(BJ)": 0.51}, "binding of the last atom, against a lone adatom": {"r²SCAN+rVV10": 0.53, "PBEsol": 0.84, "rev-vdW-DF2": 0.46}, "energy per atom over the bulk metal": {"r²SCAN+rVV10": 1.78, "PBEsol": 1.84, "rev-vdW-DF2": 1.66}, "binding per atom, against free atoms": {"r²SCAN+rVV10": 6.53, "PBEsol": 7.09, "rev-vdW-DF2": 6.6, "HSE06+D3(BJ)": 6.41}, "binding against two clusters, of 4 and 2 atoms": {"r²SCAN+rVV10": 1.54, "PBEsol": 1.93, "rev-vdW-DF2": 1.63, "HSE06+D3(BJ)": 1.65}, "binding against two clusters, of 3 and 3 atoms": {"r²SCAN+rVV10": 2.0, "PBEsol": 2.32, "rev-vdW-DF2": 2.03}}, "agreement_on_the_sign": {"heaped less flat, for the whole cluster (positive if flat is lower)": "all 4 methods agree", "binding per atom, against lone adatoms": "all 4 methods agree"}, "reacted_over_the_lowest_intact_in_r²SCAN+rVV10_eV": -1.38, "structures_in_r²SCAN+rVV10": {"surface_cell_ang": [[10.85, 0.0], [-4.94, 9.09]], "flat": {"shape": "three-dimensional", "raised_atoms": 0, "distances_between_neighbours_ang": [2.4, 2.61, 2.62, 2.63, 2.63, 2.76, 2.79, 2.84, 2.87], "each_atom's_nearest_in_the_slab_ang": ["Ga 2.73", "N 1.90", "N 1.94", "N 2.05", "Ga 2.71", "N 1.89"], "heights_over_the_clean_slab's_highest_atom_but_H_ang": [2.86, 1.61, 1.86, 1.91, 2.84, 1.76], "largest_move_of_a_slab_atom_but_H_ang": 0.63, "bader_charge_e": 2.73, "atoms'_Hirshfeld_moments_muB": [0.1, 0.0, 0.5, 1.1, 0.1, 0.0], "moment_of_the_cell_muB": 2.0, "highest_filled_and_lowest_empty_level_on_the_mesh_from_the_vacuum_eV": [-3.52, -3.23], "binding_within_the_cluster_lifted_off_and_frozen_eV": 22.2, "binding_of_that_frozen_cluster_to_the_slab_eV": 16.97, "distance_to_its_periodic_image_ang": 5.4, "atoms_from_its_middle_ang": ["Ta 0.75 0.93 0.72", "Ta 0.09 3.15 -0.53", "Ta -1.89 1.45 -0.28", "Ta 1.86 -1.40 -0.23", "Ta -0.78 -0.92 0.70", "Ta -0.03 -3.20 -0.38"], "nearest_slab_atoms_ang": ["N 0.06 -3.31 -2.26", "N 0.42 2.73 -2.35", "N -2.35 1.20 -2.15", "N 2.83 -1.82 -1.99", "Ga -1.33 -0.68 -1.95", "Ga 1.31 0.93 -1.96", "Ga 1.10 -5.20 -1.88", "Ga -1.11 5.44 -1.84", "Ga 1.21 -1.99 -3.10", "Ga -1.36 2.56 -3.13", "Ga 1.55 4.13 -3.08", "Ga -1.69 -3.56 -3.06"]}, "heaped": {"shape": "three-dimensional", "raised_atoms": 1, "distances_between_neighbours_ang": [2.47, 2.62, 2.65, 2.66, 2.68, 2.7, 2.7, 2.77, 2.78, 3.1], "each_atom's_nearest_in_the_slab_ang": ["N 1.97", "N 2.14", "N 2.03", "N 1.95", "Ga 2.68, Ga 2.87", "Ga 3.44"], "heights_over_the_clean_slab's_highest_atom_but_H_ang": [1.81, 1.8, 2.02, 1.88, 2.45, 3.29], "largest_move_of_a_slab_atom_but_H_ang": 0.67, "bader_charge_e": 2.61, "atoms'_Hirshfeld_moments_muB": [0.1, 0.9, 0.3, 0.1, 0.2, 0.1], "moment_of_the_cell_muB": 2.0, "highest_filled_and_lowest_empty_level_on_the_mesh_from_the_vacuum_eV": [-3.85, -3.53], "binding_within_the_cluster_lifted_off_and_frozen_eV": 23.44, "binding_of_that_frozen_cluster_to_the_slab_eV": 15.03, "distance_to_its_periodic_image_ang": 5.9, "atoms_from_its_middle_ang": ["Ta 0.41 -2.30 -0.40", "Ta 2.28 -0.47 -0.41", "Ta 0.84 2.26 -0.19", "Ta -1.72 1.55 -0.33", "Ta -1.92 -1.08 0.24", "Ta 0.12 0.04 1.08"], "nearest_slab_atoms_ang": ["N -1.88 1.57 -2.27", "N 0.50 -2.96 -2.25", "N 0.86 3.01 -2.07", "N 3.28 -1.37 -2.07", "Ga 1.79 1.25 -2.38", "Ga -0.98 -0.34 -2.16", "Ga -3.69 -1.53 -1.97", "Ga 1.49 -4.77 -1.85", "Ga 1.60 -1.66 -3.15", "Ga -0.82 2.94 -3.10", "Ga -1.25 -3.19 -3.10", "N 0.63 0.01 -3.24", "Ga -3.66 1.34 -3.08"]}, "reacted": {"shape": "three-dimensional", "distances_between_neighbours_ang": [2.47, 2.55, 2.62, 2.62, 2.7, 2.81, 2.82, 2.92, 2.93, 2.96, 3.1, 3.17], "each_atom's_nearest_in_the_slab_ang": ["N 1.98", "N 3.47", "N 2.00, N 2.10, N 2.22", "Ga 2.52", "N 1.90, N 1.95, N 2.12", "N 2.12"], "heights_over_the_clean_slab's_highest_atom_but_H_ang": [1.84, 3.2, 0.64, 2.83, 0.43, 1.95], "slab_bonds_parted": {"Ga–Ga": 10, "Ga–N": 6}, "largest_move_of_a_slab_atom_but_H_ang": 2.74, "bader_charge_e": 4.53, "atoms'_Hirshfeld_moments_muB": [0.1, -0.1, 0.0, 0.3, 0.0, 0.4], "moment_of_the_cell_muB": 1.0, "work_function_eV": 3.56, "distance_to_its_periodic_image_ang": 6.1, "atoms_from_its_middle_ang": ["Ta -2.56 0.39 0.02", "Ta -0.84 -0.89 1.39", "Ta -0.32 -1.06 -1.18", "Ta 1.57 -0.47 1.02", "Ta 2.36 0.49 -1.38", "Ta -0.21 1.54 0.14"], "nearest_slab_atoms_ang": ["N 3.05 -0.67 -2.73", "N 2.98 2.29 -1.78", "N -2.24 -0.43 -1.75", "N 0.21 -2.29 -2.67", "N 0.34 0.96 -1.83", "Ga 2.27 -2.50 -0.29", "Ga -1.12 -3.53 -1.27", "Ga 1.37 2.45 -2.85", "Ga -1.37 0.94 -2.86", "Ga 5.16 0.09 -0.92", "Ga -1.15 3.74 -1.44", "Ga -3.96 2.25 -1.66", "Ga 2.73 -0.05 -4.53", "Ga -3.94 -0.81 -2.76", "Ga -0.06 -1.60 -4.47"]}}, "states_in_HSE06+D3(BJ)": {"flat": {"moment_of_the_cell_muB": 2.0, "highest_filled_and_lowest_empty_level_on_the_mesh_from_the_vacuum_eV": [-3.58, -2.97]}, "heaped": {"moment_of_the_cell_muB": 2.0, "highest_filled_and_lowest_empty_level_on_the_mesh_from_the_vacuum_eV": [-3.91, -3.31]}, "clean slab": {"band_edges_from_the_vacuum_on_a_2x2_mesh_through_Gamma_eV": [-6.27, -3.46]}, "D3's_part_of_heaped_less_flat_which_can_jump_with_coordination_eV": 0.06}, "lone_adatom": {"binding_against_the_free_atom_eV": {"r²SCAN+rVV10": 6.12, "PBEsol": 6.54, "rev-vdW-DF2": 6.28, "HSE06+D3(BJ)": 5.9}, "in_r²SCAN+rVV10": {"each_atom's_nearest_in_the_slab_ang": ["N 1.92, N 1.92"], "heights_over_the_clean_slab's_highest_atom_but_H_ang": [1.23], "largest_move_of_a_slab_atom_but_H_ang": 0.78, "bader_charge_e": 1.57, "atoms'_Hirshfeld_moments_muB": [0.9], "moment_of_the_cell_muB": 1.0, "highest_filled_and_lowest_empty_level_on_the_mesh_from_the_vacuum_eV": [-4.69, -3.67]}}, "free_atom's_unpaired_electrons": {"r²SCAN+rVV10": 3.0, "PBEsol": 3.0, "rev-vdW-DF2": 3.0, "HSE06+D3(BJ)": 3.0}, "bulk_metal_cohesive_energy_eV": {"r²SCAN+rVV10": 8.3, "PBEsol": 8.93, "rev-vdW-DF2": 8.26}, "clean_slab_in_r²SCAN+rVV10": {"band_edges_from_the_vacuum_on_a_2x2_mesh_through_Gamma_eV": [-5.87, -3.91]}, "other_runs": "Those of the lone adatom, the clean slab and the other references are in this pair's record of two atoms, and each smaller cluster's in its own.", "notes_on_the_results": {"doubts": ["The lone adatom is only metastable. A separate search found one that stretches or opens a bond of the surface, and is more strongly bound by 1.36 eV in PBEsol (17% of its binding) and 1.48 eV in r²SCAN+rVV10 (20% of its binding).", "With 5 and 6 Ta a learned potential gave a lower structure that came too near its periodic image, such as an endless chain, so a larger cell may hold a lower and longer shape.", "With 2, 3, 4, 5 and 6 Ta a reacted structure lies lower in r²SCAN+rVV10, so the intact ones that the energies use are only metastable."]}, "run_times": ["relaxations with a learned potential, and not DFT, 5 runs (102 atoms): 1 to 23 s each on one shared H100.", "search for a cluster's structures on the learned potential PET-MAD-S v1.6.0 (102 atoms): 461 s on 8 vCPUs (AMD EPYC).", "search for a cluster's structures on the learned potential PET-OMat-S v1.0.0 (102 atoms): 453 s on 8 vCPUs (Intel Xeon).", "r²SCAN+rVV10 points of a first look at a cluster, in the DFT code, 12 runs (102 atoms): 185 to 946 s each on 8 vCPUs (AMD EPYC, Intel Xeon).", "r²SCAN+rVV10 points of a first look at a cluster (first steps chosen on PET-MAD-S v1.6.0, corrected to them), in the DFT code, 8 runs (102 atoms): 208 to 1,320 s each on 8 vCPUs (AMD EPYC, Intel Xeon).", "r²SCAN+rVV10 points of a first look at a cluster (first steps chosen on PET-OMat-S v1.0.0, corrected to them), in the DFT code, 5 runs (102 atoms): 326 to 562 s each on 8 vCPUs (AMD EPYC, AMD EPYC 9755, Intel Xeon).", "r²SCAN+rVV10 points that relax a cluster, in the DFT code, 2 runs (102 atoms): 156 to 454 s each on 8 vCPUs (AMD EPYC, Intel Xeon).", "r²SCAN+rVV10 points that relax a cluster (first steps chosen on PET-OMat-S v1.0.0, corrected to them), in the DFT code, 2 runs (102 atoms): 549 to 933 s each on 8 vCPUs (AMD EPYC 9755, Intel Xeon).", "r²SCAN+rVV10 points that relax a cluster (first steps chosen on PET-MAD-S v1.6.0, corrected to them), in the DFT code, 2 runs (102 atoms): 75 to 646 s each on 8 vCPUs (AMD EPYC, AMD EPYC 9755).", "r²SCAN+rVV10 points that relax a cluster, with the search for lower states, in the DFT code, 2 runs (102 atoms): 682 to 876 s each on 16 vCPUs (AMD EPYC).", "r²SCAN+rVV10 points that relax a cluster, with the search for lower states (first steps chosen on PET-MAD-S v1.6.0, corrected to them), in the DFT code, 2 runs (102 atoms): 1,323 to 1,557 s each on 16 vCPUs (AMD EPYC 9755, Intel Xeon).", "PBEsol points that relax a cluster, with the search for lower states, in the DFT code (102 atoms): 509 s on 16 vCPUs (Intel Xeon).", "rev-vdW-DF2 points that relax a cluster, with the search for lower states, in the DFT code (102 atoms): 648 s on 16 vCPUs (Intel Xeon).", "HSE06+D3(BJ) single point of a cluster on its slab, with the search for lower states, in the DFT code, 2 runs (102 atoms): 4,341 to 7,367 s each on 32 vCPUs (Intel Xeon).", "r²SCAN+rVV10 single points of a cluster lifted off its slab, with the search for lower states, in the DFT code, 2 runs (6 atoms): 2,127 to 2,349 s each on 8 vCPUs (AMD EPYC 9755, Intel Xeon).", "PBEsol points that relax a cluster, with the search for lower states (first steps chosen on PET-MAD-S v1.6.0, corrected to them), in the DFT code (102 atoms): 478 s on 16 vCPUs (Intel Xeon).", "rev-vdW-DF2 points that relax a cluster, with the search for lower states (first steps chosen on PET-MAD-S v1.6.0, corrected to them), in the DFT code (102 atoms): 321 s on 16 vCPUs (AMD EPYC)."]}